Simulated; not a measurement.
{"property": "nucleation of a metal on a surface: a small cluster, flat against heaped", "metal": "Pd", "atoms": 4, "substrate": "monolayer WSe₂", "series": ["Pd clusters on monolayer WSe₂, by the number of atoms", "Clusters of 4 atoms on monolayer WSe₂, by the metal", "Clusters of 4 Pd atoms, by the substrate"], "slab": "It's one free-standing layer. Its cell has 48 atoms.", "method": "Plane-wave PAW DFT, with a dipole correction, a 2×2 k-mesh and 0.03 eV of Gaussian smearing, from which the energies are extrapolated to none. r²SCAN+rVV10 (cutoff 450 eV) chose the structures. PBEsol (420 eV) and rev-vdW-DF2 (420 eV) relaxed those again wherever they give a value, with no wider search. Each of these has its own lattice constant. HSE06+D3(BJ) (420 eV) gives single points on r²SCAN+rVV10's structures. In the DFT code each final energy had a search for lower electronic states with collinear spins, which doesn't try every magnetic order. There is no spin–orbit, zero-point or thermal term, and no vibrations were calculated. The free atom is in each method's lowest state, which needn't be the real atom's.", "search": "The learned potentials PET-MAD-S v1.6.0 and PET-OMat-S v1.0.0 (with D3) and a third one relaxed 450 random, grown and altered starts, and any that split or came within 4.3 Å of its periodic image was dropped. r²SCAN+rVV10 at 450 eV on a 1×1 k-mesh shifted off Γ began to relax 18 of their low structures, and went on with 8, of which 4 had the full settings. A potential also chose some of the relaxations' steps, but every structure here ends on DFT's own forces (at most 0.06 eV/Å, or 0.08 in the other relaxed methods).", "definitions": "A cluster is heaped if an atom sits on top of others, or stands over 1.2 Å above one and clearly further from the slab, so an upright one counts. Any other is called flat, and can be tilted, puckered or even three-dimensional. Either may be a saddle. One under which a bond of the slab has parted counts apart, as reacted. Reactions, alloying and defects weren't searched for. But for their difference, the energies are of the lower of flat and heaped, and a positive binding is a gain.", "known_errors": "This method missed our own marks against measurements. In r²SCAN+rVV10, dimers' binding on metals had a median error of 47% (0.09 eV; always guessing the measured median gives 34%), too strong in 6 of 14, with the right sign in 10 of 11 changes over 0.1 eV. Lone atoms' binding, nearly all on metals, had a median error of 26% (0.53 eV; always guessing the measured median gives 15%), too strong in 21 of 26, with the right sign in 48 of 62 changes over 0.1 eV. Whether the flat cluster of six is the lower gave the observed wetting in 50 of 59 pairs, and wrongly said 'wets' in 9 and 'does not wet' in 0, while guessing that metals alone are wetted gets 50. No nitride, silica or passivated face was among these. A search of twice the effort from another seed, on 25 random pairs of this sort, ended over 0.1 eV lower for 8 of 129 structures and as much higher for 1 (by at most 1.2 eV, or 11% of that one's binding against free atoms). It found 6 forms that the first hadn't, and missed 3. With a denser mesh (and a metal one layer thicker) or a wider sheet, the binding per atom of 12 clusters of four against free atoms moved by at most 0.09 eV (2%). Heaped less flat moved by at most 0.11 eV (10% of its mean size), but for one case whose new search missed the lowest heap, by 2.0 eV.", "doubts": ["Bulk Pd is magnetic in r²SCAN+rVV10, which the real metal isn't."], "energies_eV": {"heaped less flat, for the whole cluster (positive if flat is lower)": {"r²SCAN+rVV10": -0.19, "PBEsol": 0.1, "rev-vdW-DF2": -0.24, "HSE06+D3(BJ)": 0.2}, "binding per atom, against lone adatoms": {"r²SCAN+rVV10": 0.34, "PBEsol": 0.25, "rev-vdW-DF2": 0.35, "HSE06+D3(BJ)": 0.17}, "binding of the last atom, against a lone adatom": {"r²SCAN+rVV10": 0.68, "PBEsol": 0.38, "rev-vdW-DF2": 0.71}, "energy per atom over the bulk metal": {"r²SCAN+rVV10": 1.84, "PBEsol": 1.81, "rev-vdW-DF2": 1.71}, "binding per atom, against free atoms": {"r²SCAN+rVV10": 2.59, "PBEsol": 2.64, "rev-vdW-DF2": 2.31, "HSE06+D3(BJ)": 2.21}, "binding against two clusters, of 2 and 2 atoms": {"r²SCAN+rVV10": 1.1, "PBEsol": 0.76, "rev-vdW-DF2": 1.13, "HSE06+D3(BJ)": 0.53}}, "agreement_on_the_sign": {"heaped less flat, for the whole cluster (positive if flat is lower)": "the methods disagree", "binding per atom, against lone adatoms": "all 4 methods agree"}, "structures_in_r²SCAN+rVV10": {"surface_cell_ang": [[13.2, 0.0], [6.6, 11.43]], "flat": {"shape": "planar", "raised_atoms": 0, "distances_between_neighbours_ang": [2.71, 2.71, 2.74, 2.74, 2.88], "each_atom's_nearest_in_the_slab_ang": ["Se 2.44, Se 2.66", "Se 2.51, Se 2.51", "Se 2.44, Se 2.66", "Se 2.46, Se 2.47, Se 2.47"], "heights_over_the_clean_slab's_highest_atom_but_H_ang": [1.89, 1.88, 1.89, 1.45], "largest_move_of_a_slab_atom_but_H_ang": 0.12, "bader_charge_e": 0.04, "atoms'_Hirshfeld_moments_muB": [0.0, 0.0, 0.0, 0.0], "moment_of_the_cell_muB": 0.0, "highest_filled_and_lowest_empty_level_on_the_mesh_from_the_vacuum_eV": [-4.59, -3.74], "binding_within_the_cluster_lifted_off_and_frozen_eV": 5.96, "binding_of_that_frozen_cluster_to_the_slab_eV": 4.23, "distance_to_its_periodic_image_ang": 9.5, "atoms_from_its_middle_ang": ["Pd -0.72 1.24 0.11", "Pd 1.99 1.15 0.10", "Pd 0.72 -1.25 0.11", "Pd -1.99 -1.15 -0.33"], "nearest_slab_atoms_ang": ["Se -0.30 -0.17 -1.82", "Se -2.03 -3.18 -1.73", "Se -3.76 -0.17 -1.73", "Se 1.28 2.66 -1.77", "Se 2.95 -0.22 -1.77", "Se -2.02 2.64 -1.75", "Se 1.28 -3.07 -1.75", "W -2.04 -1.18 -3.38"]}, "heaped": {"shape": "three-dimensional", "raised_atoms": 1, "distances_between_neighbours_ang": [2.55, 2.55, 2.55, 2.63, 2.63, 2.63], "each_atom's_nearest_in_the_slab_ang": ["Se 2.40", "Se 2.40", "Se 4.82", "Se 2.41"], "heights_over_the_clean_slab's_highest_atom_but_H_ang": [2.36, 2.36, 4.41, 2.36], "largest_move_of_a_slab_atom_but_H_ang": 0.03, "bader_charge_e": -0.02, "atoms'_Hirshfeld_moments_muB": [0.4, 0.4, 0.5, 0.4], "moment_of_the_cell_muB": 2.0, "highest_filled_and_lowest_empty_level_on_the_mesh_from_the_vacuum_eV": [-4.58, -4.05], "binding_within_the_cluster_lifted_off_and_frozen_eV": 7.53, "binding_of_that_frozen_cluster_to_the_slab_eV": 2.85, "distance_to_its_periodic_image_ang": 10.6, "atoms_from_its_middle_ang": ["Pd -1.31 0.76 -0.51", "Pd 1.31 0.76 -0.51", "Pd 0.00 0.00 1.54", "Pd 0.00 -1.52 -0.51"], "nearest_slab_atoms_ang": ["Se -1.67 0.96 -2.88", "Se 1.67 0.96 -2.88", "Se 0.00 -1.93 -2.88"]}}, "states_in_HSE06+D3(BJ)": {"flat": {"moment_of_the_cell_muB": 0.0, "highest_filled_and_lowest_empty_level_on_the_mesh_from_the_vacuum_eV": [-4.94, -3.43]}, "heaped": {"moment_of_the_cell_muB": 2.0, "highest_filled_and_lowest_empty_level_on_the_mesh_from_the_vacuum_eV": [-5.27, -3.56]}, "clean slab": {"band_edges_from_the_vacuum_on_a_3x3_mesh_through_Gamma_eV": [-5.48, -3.44]}, "D3's_part_of_heaped_less_flat_which_can_jump_with_coordination_eV": 0.62}, "lone_adatom": {"binding_against_the_free_atom_eV": {"r²SCAN+rVV10": 2.25, "PBEsol": 2.39, "rev-vdW-DF2": 1.97, "HSE06+D3(BJ)": 2.04}, "in_r²SCAN+rVV10": {"each_atom's_nearest_in_the_slab_ang": ["Se 2.42, Se 2.42, Se 2.42"], "heights_over_the_clean_slab's_highest_atom_but_H_ang": [1.35], "largest_move_of_a_slab_atom_but_H_ang": 0.15, "bader_charge_e": 0.05, "atoms'_Hirshfeld_moments_muB": [0.0], "moment_of_the_cell_muB": 0.0, "highest_filled_and_lowest_empty_level_on_the_mesh_from_the_vacuum_eV": [-5.24, -3.31]}}, "free_atom's_unpaired_electrons": {"r²SCAN+rVV10": 0.0, "PBEsol": 0.0, "rev-vdW-DF2": 0.0, "HSE06+D3(BJ)": 0.0}, "bulk_metal_cohesive_energy_eV": {"r²SCAN+rVV10": 4.44, "PBEsol": 4.44, "rev-vdW-DF2": 4.02}, "clean_slab_in_r²SCAN+rVV10": {"band_edges_from_the_vacuum_on_a_3x3_mesh_through_Gamma_eV": [-5.35, -3.64]}, "other_runs": "Those of the lone adatom, the clean slab and the other references are in this pair's record of two atoms, and each smaller cluster's in its own.", "run_times": ["relaxations with a learned potential, and not DFT, 5 runs (52 atoms): 1 to 14 s each on one shared H100.", "search for a cluster's structures on the learned potential PET-MAD-S v1.6.0 (52 atoms): 142 s on 8 vCPUs (Intel Xeon).", "search for a cluster's structures on the learned potential PET-OMat-S v1.0.0 (52 atoms): 245 s on 8 vCPUs (AMD EPYC).", "r²SCAN+rVV10 points of a first look at a cluster, in the DFT code, 11 runs (52 atoms): 148 to 282 s each on 8 vCPUs (AMD EPYC 9755, Intel Xeon).", "r²SCAN+rVV10 points of a first look at a cluster (first steps chosen on PET-MAD-S v1.6.0, corrected to them), in the DFT code, 3 runs (52 atoms): 175 to 244 s each on 8 vCPUs (AMD EPYC 9755).", "r²SCAN+rVV10 points of a first look at a cluster (first steps chosen on PET-OMat-S v1.0.0, corrected to them), in the DFT code, 4 runs (52 atoms): 163 to 233 s each on 8 vCPUs (AMD EPYC 9755, Intel Xeon).", "r²SCAN+rVV10 points that relax a cluster (first steps chosen on PET-OMat-S v1.0.0, corrected to them), in the DFT code, 3 runs (52 atoms): 49 to 251 s each on 8 vCPUs (AMD EPYC 9755).", "r²SCAN+rVV10 points that relax a cluster, in the DFT code, 4 runs (52 atoms): 42 to 95 s each on 8 vCPUs (AMD EPYC 9755, Intel Xeon).", "r²SCAN+rVV10 points that relax a cluster, with the search for lower states (first steps chosen on PET-OMat-S v1.0.0, corrected to them), in the DFT code (52 atoms): 571 s on 16 vCPUs (Intel Xeon).", "r²SCAN+rVV10 points that relax a cluster, with the search for lower states, in the DFT code, 2 runs (52 atoms): 459 to 636 s each on 16 vCPUs (AMD EPYC 9755, Intel Xeon).", "r²SCAN+rVV10 points that relax a cluster, with the search for lower states (first steps chosen on PET-MAD-S v1.6.0, corrected to them), in the DFT code (52 atoms): 386 s on 16 vCPUs (AMD EPYC).", "PBEsol points that relax a cluster, with the search for lower states, in the DFT code (52 atoms): 534 s on 16 vCPUs (Intel Xeon).", "rev-vdW-DF2 points that relax a cluster, with the search for lower states, in the DFT code (52 atoms): 266 s on 16 vCPUs (Intel Xeon 6975P-C).", "HSE06+D3(BJ) single point of a cluster on its slab, with the search for lower states, in the DFT code, 2 runs (52 atoms): 1,351 to 2,002 s each on 32 vCPUs (AMD EPYC 9755, Intel Xeon).", "r²SCAN+rVV10 single points of a cluster lifted off its slab, with the search for lower states, in the DFT code, 2 runs (4 atoms): 104 to 131 s each on 8 vCPUs (AMD EPYC 9755, Intel Xeon).", "PBEsol points that relax a cluster, with the search for lower states (first steps chosen on PET-MAD-S v1.6.0, corrected to them), in the DFT code (52 atoms): 331 s on 16 vCPUs (Intel Xeon Platinum 8488C).", "rev-vdW-DF2 points that relax a cluster, with the search for lower states (first steps chosen on PET-MAD-S v1.6.0, corrected to them), in the DFT code (52 atoms): 293 s on 16 vCPUs (Intel Xeon 6975P-C)."]}